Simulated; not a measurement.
{"material": "amorphous As₃₂Se₆₈", "family": "chalcogenide glasses", "design": {"Ge": 0, "As": 32, "Sb": 0, "Si": 0, "Ga": 0, "chalcogens": {"Se": 100}}, "nominal_atomic_percent": {"As": 32, "Se": 68.0}, "method": "One small cell of this glass, which a learned potential quenched from the melt. r²SCAN-D3 in the DFT code relaxed the atoms without spin, in a cell whose volume the potential had set, and HSE06 was run on the result. A gap lies between a cell's highest filled and lowest empty levels at Γ. The gap without tail states leaves about four orbitals per hundred atoms out of each band. The formation energy is from the elements' crystals, with no correction. The quench is many orders of magnitude faster than any real melt's, and the glass has no hydrogen or pores, so a deposited film may be denser or lighter. This composition may crystallise or unmix when it is really melted. In tests r²SCAN-D3 lowered the potential's resting cells by 20 to 75 meV/atom, so the potential's structures are approximate.", "check_against_measurements": "None of these values has been checked against measurements.", "atoms_in_the_cell": {"As": 26, "Se": 55}, "shows_crystalline_order": false, "formation_energy_ev_per_atom": -0.007, "r2scan_gap_ev": 0.981, "r2scan_gap_without_tail_states_ev": 1.598, "hse06_gap_ev": 1.382, "hse06_gap_without_tail_states_ev": 2.132, "relaxation": {"converged": true, "steps": 11, "energy_change_ev": -2.514, "largest_force_left_ev_per_angstrom": 0.048}, "structure_from_the_learned_potential": {"cubic_cell_side_angstrom": 13.506, "positions_angstrom": {"As": [[8.581, 1.56, 7.793], [3.908, 11.138, 4.795], [12.798, 11.658, 5.767], [9.299, 4.55, 2.405], [4.615, 10.248, 12.722], [11.002, 1.343, 2.814], [6.877, 4.855, 12.68], [11.95, 2.12, 9.723], [12.187, 10.677, 12.11], [5.861, 3.365, 2.115], [11.106, 9.033, 3.683], [6.563, 12.491, 8.783], [10.503, 4.239, 11.901], [1.516, 12.141, 10.985], [3.615, 0.158, 7.237], [0.899, 6.427, 8.897], [12.023, 5.208, 4.98], [8.66, 11.79, 3.534], [3.171, 2.909, 4.632], [3.045, 9.417, 2.052], [0.995, 2.73, 7.316], [7.894, 11.26, 0.166], [12.352, 1.54, 4.947], [13.213, 8.363, 6.31], [0.98, 0.187, 0.771], [7.805, 8.045, 10.867]], "Se": [[9.934, 7.794, 12.021], [12.319, 11.137, 3.443], [6.045, 8.476, 0.145], [2.559, 9.178, 4.388], [3.264, 3.509, 7.007], [12.675, 12.318, 10.412], [11.878, 8.074, 1.582], [11.249, 3.257, 6.188], [7.048, 13.351, 6.48], [6.823, 12.362, 2.057], [5.947, 6.346, 6.603], [1.282, 8.688, 8.121], [0.928, 2.452, 1.736], [2.298, 12.822, 4.043], [5.249, 8.443, 2.353], [10.293, 3.871, 9.494], [4.666, 0.322, 9.409], [8.926, 2.379, 3.452], [1.935, 7.532, 0.97], [11.143, 13.384, 6.162], [8.903, 9.509, 2.815], [8.638, 8.259, 8.581], [3.29, 7.285, 11.42], [11.555, 9.999, 6.968], [3.461, 11.254, 7.15], [6.497, 8.416, 7.594], [9.422, 12.992, 12.938], [4.207, 9.285, 10.551], [11.346, 12.071, 0.426], [0.496, 3.424, 9.574], [7.781, 4.896, 6.902], [3.312, 5.185, 3.848], [7.239, 5.73, 10.465], [1.316, 0.407, 7.953], [3.107, 13.175, 1.864], [3.821, 4.579, 1.66], [13.392, 6.984, 11.043], [8.561, 3.116, 12.788], [11.292, 7.57, 10.085], [7.515, 11.15, 5.557], [5.485, 2.317, 4.287], [0.264, 7.117, 2.568], [0.992, 10.671, 12.836], [6.726, 3.087, 7.956], [7.06, 5.433, 2.672], [11.859, 2.254, 12.115], [5.239, 1.668, 13.413], [11.863, 6.489, 7.047], [6.278, 11.803, 11.977], [3.211, 5.915, 9.548], [8.246, 0.356, 9.835], [1.967, 0.721, 12.143], [12.197, 3.224, 1.87], [5.164, 3.302, 11.827], [9.883, 6.027, 4.242]]}}, "structure_relaxed_by_dft": {"cubic_cell_side_angstrom": 13.506, "positions_angstrom": {"As": [[8.73, 1.893, 7.993], [3.836, 11.31, 4.647], [12.832, 11.635, 5.734], [9.381, 4.849, 2.427], [4.747, 10.375, 12.786], [10.762, 1.426, 2.692], [6.93, 4.913, 12.541], [11.96, 1.916, 9.624], [12.284, 10.669, 12.025], [5.784, 3.383, 2.287], [11.272, 9.045, 3.621], [6.857, 12.507, 8.618], [10.304, 4.058, 11.784], [1.63, 12.151, 10.957], [3.827, 0.158, 7.242], [0.863, 6.443, 9.191], [12.096, 5.184, 5.061], [8.863, 11.894, 3.539], [2.867, 3.047, 4.656], [2.874, 9.445, 2.128], [0.942, 2.425, 7.336], [8.117, 11.266, 0.103], [12.251, 1.494, 4.738], [13.229, 8.349, 6.47], [1.021, 13.49, 0.857], [7.619, 7.869, 10.796]], "Se": [[9.806, 8.365, 11.642], [12.544, 11.078, 3.37], [6.046, 8.586, 0.282], [2.679, 9.172, 4.509], [3.034, 3.545, 7.049], [12.794, 12.292, 10.303], [11.652, 8.122, 1.416], [11.2, 3.191, 6.065], [7.053, 0.011, 6.385], [7.04, 12.333, 1.988], [6.28, 6.356, 5.974], [1.09, 8.717, 8.442], [0.693, 2.179, 1.919], [2.128, 13.035, 4.276], [5.12, 8.666, 2.465], [10.218, 3.67, 9.312], [4.929, 0.231, 9.399], [8.802, 2.577, 3.38], [1.814, 7.489, 1.063], [11.122, 13.308, 6.039], [8.939, 9.53, 3.084], [7.962, 8.635, 8.518], [3.906, 7.165, 11.744], [11.475, 9.978, 6.83], [3.907, 11.256, 7.047], [5.877, 7.878, 7.771], [9.607, 13.0, 12.806], [4.371, 9.272, 10.674], [11.486, 12.106, 0.346], [0.47, 3.226, 9.542], [7.777, 4.739, 6.56], [3.23, 5.313, 3.939], [7.502, 5.52, 10.252], [1.543, 0.13, 7.985], [3.065, 0.117, 2.161], [3.764, 4.661, 1.759], [13.103, 6.641, 11.261], [8.417, 2.989, 12.739], [11.109, 7.145, 10.058], [7.609, 11.344, 5.516], [5.086, 2.188, 4.3], [13.426, 6.787, 2.192], [1.082, 10.517, 12.684], [6.652, 3.041, 7.959], [7.385, 5.97, 2.315], [11.753, 2.112, 12.005], [5.451, 1.858, 0.32], [11.94, 6.447, 7.162], [6.446, 11.917, 12.0], [3.103, 5.919, 9.97], [8.559, 0.311, 9.761], [2.078, 0.618, 12.293], [12.083, 3.226, 1.685], [4.901, 3.54, 12.28], [9.976, 6.098, 4.416]]}}, "run_times": ["a learned potential's quench at 0.5 K/ps in LAMMPS, 4 melts to a run, 4 runs (400 atoms): 6,256 to 6,819 s each on 4 vCPUs (AMD EPYC).", "a learned potential's quench of 6 small cells in LAMMPS (81 atoms): 278 s on 4 vCPUs (AMD EPYC).", "r²SCAN-D3 relaxation, 6 runs (81 to 82 atoms): 177 to 1,015 s each on 16 vCPUs (AMD EPYC, Intel Xeon).", "r²SCAN-D3 single point, 6 runs (81 to 82 atoms): 8 to 16 s each on 16 vCPUs (AMD EPYC).", "HSE06 single point, 6 runs (81 to 82 atoms): 34 to 74 s each on 16 vCPUs (AMD EPYC, Intel Xeon)."]}